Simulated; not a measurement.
{"formula": "ZrAtBr2", "space_group": "Ama2", "property": "Bader charges", "method": {"name": "r²SCAN+rVV10, with Bader's analysis of the density", "program": "our DFT code", "known_error": "In our tests on over 100 crystals, our DFT code's and VASP's mean charges of an element differed by 0.01 e in the median, and by about 0.3 e at most, in perchlorates, where our DFT code's match a calculation with all the electrons."}, "notes": ["A Bader charge is not an oxidation state: in a salt it's usually smaller, and in an alloy it also counts how the atoms share the space.", "Our own script averages the atoms' charges, and gives any maximum of the density on a bond between two like atoms of a non-metal or metalloid to those atoms.", "Electrons between the atoms, as in an electride, count as an atom's unless the density has a maximum there.", "The values leave out spin–orbit coupling.", "The remaining notes are on the crystal's structure and ground state.", "Nearly all the compounds of At from which the hull is built are copies of like elements' compounds, so a missing competing phase is likelier than usual.", "Spin–orbit coupling, left out unless a result names it, is strong in At. In our r²SCAN tests it raised four astatides' formation energies by 0.2 eV per At atom, lowered KAtF₄'s by as much, and narrowed the astatides' gaps by up to 0.9 eV.", "Without a U, r²SCAN+rVV10 can turn an insulating oxide or halide with moments into a metal.", "r²SCAN+rVV10 can give a metal moments that are too large, or that the real one lacks, and can choose the wrong order."], "caution": "The crystal's structure or ground state is in some doubt; see the notes after the results.", "values": {"mean_charges_e": {"Zr": 1.74, "At": -0.46, "Br": -0.64}, "mean_basin_volumes_Å3": {"Zr": 14.7, "At": 49.8, "Br": 36.5}}, "structure": {"cell": {"a": 6.319, "b": 6.817, "c": 12.787}, "sites": [["Zr", "4a", 0, 0, 0], ["At", "4b", 0.25, 0.1969, 0.1679], ["Br", "4b", 0.25, 0.1626, 0.8499], ["Br", "4b", 0.25, 0.1805, 0.4863]], "relaxed_in": "r²SCAN+rVV10", "starting_structure": "a guess, made by putting other elements into another crystal's structure, with its cell estimated from like compounds, by learned potentials and a fit to DFT's volumes"}, "ground_state": {"method": "r²SCAN+rVV10", "program": "our DFT code", "energy_above_hull_meV_per_atom": 9, "magnetic_order": "antiferromagnetic", "kind_of_order_is_decided_in_this_method": false}, "notes_on_the_results": {"notes": ["The remaining notes are on the crystal's structure and ground state.", "The magnetic order is undecided, since the lowest states are too close to rank with confidence.", "Spin–orbit coupling takes the ground state's density of states at the Fermi level from 0.11 to 0.14 per eV per atom."]}, "run_times": {"this_property": ["Our DFT code, r²SCAN+rVV10 single point with Bader charges (16 atoms, 168 k-points, spin-polarised): 4.9 min on 16 vCPUs (Intel Xeon)."]}}